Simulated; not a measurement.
{"series": "Ta clusters on bare θ-TaN(0001), ending in Ta", "what_changes": "the number of atoms", "about": "These values are gathered from the members' own records, and the series may have further members that aren't given here. A pair of members is compared in the methods that have both. The methods disagree on it if two put it in opposite orders, each by more than any stated margin, and it's otherwise too close to tell if one is within that margin. Signs are counted likewise. A percentage is null where the mean size is within the margin. Agreement between methods doesn't show that they're right.", "quantities": [{"quantity": "binding of the last atom, against a lone adatom, in eV", "methods_and_checks": ["Slab DFT in our DFT code, on the lowest flat and heaped clusters that a search with learned potentials and DFT found. Each semilocal method relaxed those, and any hybrid's or VASP's values are single points. A positive binding is a gain. One that breaks or much stretches a bond of the slab counts as reacted, and is used only where no other was found, or where most clusters react. A cluster is heaped if an atom sits on top of others, or stands over 1.2 Å above one and clearly further from the slab, so an upright one counts. Any other is called flat, and can be tilted, puckered or even three-dimensional. Either may be a saddle. This method missed our own marks against measurements. In r²SCAN+rVV10, dimers' binding on metals had a median error of 47% (0.09 eV; always guessing the measured median gives 34%), too strong in 6 of 14, with the right sign in 10 of 11 changes over 0.1 eV. Lone atoms' binding, nearly all on metals, had a median error of 26% (0.53 eV; always guessing the measured median gives 15%), too strong in 21 of 26, with the right sign in 48 of 62 changes over 0.1 eV. Whether the flat cluster of six is the lower gave the observed wetting in 50 of 59 pairs, and wrongly said 'wets' in 9 and 'does not wet' in 0, while guessing that metals alone are wetted gets 50. No nitride, silica or passivated face was among these. The search can miss a form's lowest cluster, and the slab, its mesh or a sheet's cell can be too small. A search of twice the effort from another seed, on 25 random pairs whose surface mostly stays intact, ended over 0.1 eV lower for 8 of 129 structures and as much higher for 1 (by at most 1.2 eV, or 11% of that one's binding against free atoms). It found 6 forms that the first hadn't, and missed 3. With a denser mesh (and a metal one layer thicker) or a wider sheet, the binding per atom of 12 clusters of four against free atoms moved by at most 0.09 eV (2%). Heaped less flat moved by at most 0.11 eV (10% of its mean size), but for one case whose new search missed the lowest heap, by 2.0 eV."], "members": [{"member": "2 atoms", "note": "Its own record lists doubts.", "PBEsol": 1.16, "r²SCAN+rVV10": 0.65, "RPBE": 0.87}, {"member": "3 atoms", "note": "Its own record lists doubts.", "PBEsol": 1.06, "r²SCAN+rVV10": 0.65, "RPBE": 0.87}, {"member": "4 atoms", "note": "Its own record lists doubts.", "PBEsol": 1.1, "r²SCAN+rVV10": 0.84, "RPBE": 0.85}, {"member": "5 atoms", "note": "Its own record lists doubts.", "PBEsol": 1.16, "r²SCAN+rVV10": 0.76, "RPBE": 0.9}, {"member": "6 atoms", "note": "Its own record lists doubts.", "PBEsol": 1.24, "r²SCAN+rVV10": 1.02, "RPBE": 1.1}], "agreement": {"margin": 0.05, "all methods": {"on_each_member's_sign": {"agree": 5, "disagree": 0}, "on_each_pair's_order": {"agree": 4, "disagree": 2, "too_close_to_tell": 4}}, "r²SCAN+rVV10 against PBEsol": {"on_each_member's_sign": {"agree": 5, "disagree": 0}, "on_each_pair's_order": {"agree": 5, "disagree": 2, "too_close_to_tell": 3}, "mean_difference": -0.36, "mean_absolute_difference_as_percent_of_the_mean_size": 31.5, "mean_absolute_difference_in_changes_between_members_as_percent_of_their_mean_size": 173.8}, "RPBE against PBEsol": {"on_each_member's_sign": {"agree": 5, "disagree": 0}, "on_each_pair's_order": {"agree": 4, "disagree": 0, "too_close_to_tell": 6}, "mean_difference": -0.226, "mean_absolute_difference_as_percent_of_the_mean_size": 19.8, "mean_absolute_difference_in_changes_between_members_as_percent_of_their_mean_size": 88.1}}}, {"quantity": "energy per atom over the bulk metal, in eV", "methods_and_checks": ["Slab DFT in our DFT code, on the lowest flat and heaped clusters that a search with learned potentials and DFT found. Each semilocal method relaxed those, and any hybrid's or VASP's values are single points. A positive binding is a gain. One that breaks or much stretches a bond of the slab counts as reacted, and is used only where no other was found, or where most clusters react. A cluster is heaped if an atom sits on top of others, or stands over 1.2 Å above one and clearly further from the slab, so an upright one counts. Any other is called flat, and can be tilted, puckered or even three-dimensional. Either may be a saddle. This method missed our own marks against measurements. In r²SCAN+rVV10, dimers' binding on metals had a median error of 47% (0.09 eV; always guessing the measured median gives 34%), too strong in 6 of 14, with the right sign in 10 of 11 changes over 0.1 eV. Lone atoms' binding, nearly all on metals, had a median error of 26% (0.53 eV; always guessing the measured median gives 15%), too strong in 21 of 26, with the right sign in 48 of 62 changes over 0.1 eV. Whether the flat cluster of six is the lower gave the observed wetting in 50 of 59 pairs, and wrongly said 'wets' in 9 and 'does not wet' in 0, while guessing that metals alone are wetted gets 50. No nitride, silica or passivated face was among these. The search can miss a form's lowest cluster, and the slab, its mesh or a sheet's cell can be too small. A search of twice the effort from another seed, on 25 random pairs whose surface mostly stays intact, ended over 0.1 eV lower for 8 of 129 structures and as much higher for 1 (by at most 1.2 eV, or 11% of that one's binding against free atoms). It found 6 forms that the first hadn't, and missed 3. With a denser mesh (and a metal one layer thicker) or a wider sheet, the binding per atom of 12 clusters of four against free atoms moved by at most 0.09 eV (2%). Heaped less flat moved by at most 0.11 eV (10% of its mean size), but for one case whose new search missed the lowest heap, by 2.0 eV."], "members": [{"member": "2 atoms", "note": "Its own record lists doubts.", "PBEsol": 1.0, "r²SCAN+rVV10": 0.93, "RPBE": 0.86}, {"member": "3 atoms", "note": "Its own record lists doubts.", "PBEsol": 0.84, "r²SCAN+rVV10": 0.82, "RPBE": 0.71}, {"member": "4 atoms", "note": "Its own record lists doubts.", "PBEsol": 0.75, "r²SCAN+rVV10": 0.72, "RPBE": 0.65}, {"member": "5 atoms", "note": "Its own record lists doubts.", "PBEsol": 0.69, "r²SCAN+rVV10": 0.67, "RPBE": 0.59}, {"member": "6 atoms", "note": "Its own record lists doubts.", "PBEsol": 0.63, "r²SCAN+rVV10": 0.6, "RPBE": 0.53}], "agreement": {"margin": 0.04, "all methods": {"on_each_member's_sign": {"agree": 5, "disagree": 0}, "on_each_pair's_order": {"agree": 10, "disagree": 0}}, "r²SCAN+rVV10 against PBEsol": {"on_each_member's_sign": {"agree": 5, "disagree": 0}, "on_each_pair's_order": {"agree": 10, "disagree": 0}, "mean_difference": -0.034, "mean_absolute_difference_as_percent_of_the_mean_size": 4.3, "mean_absolute_difference_in_changes_between_members_as_percent_of_their_mean_size": 12.4}, "RPBE against PBEsol": {"on_each_member's_sign": {"agree": 5, "disagree": 0}, "on_each_pair's_order": {"agree": 10, "disagree": 0}, "mean_difference": -0.114, "mean_absolute_difference_as_percent_of_the_mean_size": 14.6, "mean_absolute_difference_in_changes_between_members_as_percent_of_their_mean_size": 12.4}}}, {"quantity": "heaped less flat, for the whole cluster (positive if flat is lower), in eV", "methods_and_checks": ["Slab DFT in our DFT code, on the lowest flat and heaped clusters that a search with learned potentials and DFT found. Each semilocal method relaxed those, and any hybrid's or VASP's values are single points. A positive binding is a gain. One that breaks or much stretches a bond of the slab counts as reacted, and is used only where no other was found, or where most clusters react. A cluster is heaped if an atom sits on top of others, or stands over 1.2 Å above one and clearly further from the slab, so an upright one counts. Any other is called flat, and can be tilted, puckered or even three-dimensional. Either may be a saddle. This method missed our own marks against measurements. In r²SCAN+rVV10, dimers' binding on metals had a median error of 47% (0.09 eV; always guessing the measured median gives 34%), too strong in 6 of 14, with the right sign in 10 of 11 changes over 0.1 eV. Lone atoms' binding, nearly all on metals, had a median error of 26% (0.53 eV; always guessing the measured median gives 15%), too strong in 21 of 26, with the right sign in 48 of 62 changes over 0.1 eV. Whether the flat cluster of six is the lower gave the observed wetting in 50 of 59 pairs, and wrongly said 'wets' in 9 and 'does not wet' in 0, while guessing that metals alone are wetted gets 50. No nitride, silica or passivated face was among these. The search can miss a form's lowest cluster, and the slab, its mesh or a sheet's cell can be too small. A search of twice the effort from another seed, on 25 random pairs whose surface mostly stays intact, ended over 0.1 eV lower for 8 of 129 structures and as much higher for 1 (by at most 1.2 eV, or 11% of that one's binding against free atoms). It found 6 forms that the first hadn't, and missed 3. With a denser mesh (and a metal one layer thicker) or a wider sheet, the binding per atom of 12 clusters of four against free atoms moved by at most 0.09 eV (2%). Heaped less flat moved by at most 0.11 eV (10% of its mean size), but for one case whose new search missed the lowest heap, by 2.0 eV."], "members": [{"member": "4 atoms", "note": "Its own record lists doubts.", "PBEsol": 1.58, "r²SCAN+rVV10": 1.71, "RPBE": 1.44}, {"member": "5 atoms", "note": "Its own record lists doubts.", "PBEsol": 1.34, "r²SCAN+rVV10": 1.26, "RPBE": 1.13}, {"member": "6 atoms", "note": "Its own record lists doubts.", "PBEsol": -0.26, "r²SCAN+rVV10": -0.34, "RPBE": -0.39}], "agreement": {"margin": 0.05, "all methods": {"on_each_member's_sign": {"agree": 3, "disagree": 0}, "on_each_pair's_order": {"agree": 3, "disagree": 0}}, "r²SCAN+rVV10 against PBEsol": {"on_each_member's_sign": {"agree": 3, "disagree": 0}, "on_each_pair's_order": {"agree": 3, "disagree": 0}, "mean_difference": -0.01, "mean_absolute_difference_as_percent_of_the_mean_size": 9.1, "mean_absolute_difference_in_changes_between_members_as_percent_of_their_mean_size": 11.4}, "RPBE against PBEsol": {"on_each_member's_sign": {"agree": 3, "disagree": 0}, "on_each_pair's_order": {"agree": 3, "disagree": 0}, "mean_difference": -0.16, "mean_absolute_difference_as_percent_of_the_mean_size": 15.1, "mean_absolute_difference_in_changes_between_members_as_percent_of_their_mean_size": 4.3}}}]}